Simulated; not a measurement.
{"formula": "Y2Ni3AgGe4", "space_group": "P-4m2", "property": "Bader charges", "method": {"name": "r²SCAN, with Bader's analysis of the density", "program": "our DFT code", "known_error": "In our tests on over 100 crystals, our DFT code's and VASP's mean charges of an element differed by 0.01 e in the median, and by about 0.3 e at most, in perchlorates, where our DFT code's match a calculation with all the electrons."}, "notes": ["Sites are numbered by element in the order of the structure's list, and are given only where an element's atoms differ by 0.05 e or more.", "A Bader charge is not an oxidation state: in a salt it's usually smaller, and in an alloy it also counts how the atoms share the space.", "Our own script averages the atoms' charges, and gives any maximum of the density on a bond between two like atoms of a non-metal or metalloid to those atoms.", "Electrons between the atoms, as in an electride, count as an atom's unless the density has a maximum there."], "structure": {"cell": {"a": 4.11, "c": 9.842}, "sites": [["Y", "2g", 0, 0.5, 0.2582], ["Ni", "1a", 0, 0, 0], ["Ni", "2g", 0, 0.5, 0.6169], ["Ag", "1b", 0.5, 0.5, 0], ["Ge", "1c", 0.5, 0.5, 0.5], ["Ge", "1d", 0, 0, 0.5], ["Ge", "2g", 0, 0.5, 0.8514]], "relaxed_in": "r²SCAN", "starting_structure": "a guess, made by putting other elements into a known structure and scaling its cell"}, "values": {"mean_charges_e": {"Y": 1.74, "Ni": -0.5, "Ag": -0.43, "Ge": -0.39}, "charges_of_unlike_sites_e": {"Ni1": -0.27, "Ni2": -0.61, "Ge1": -0.24, "Ge2": -0.25, "Ge3": -0.54}, "mean_basin_volumes_Å3": {"Y": 15.3, "Ni": 14.8, "Ag": 18.6, "Ge": 18.2}}, "ground_state": {"method": "r²SCAN", "program": "our DFT code", "energy_above_hull_meV_per_atom": 46, "magnetic_order": "none"}, "run_times": {"this_property": ["Our DFT code, r²SCAN single point with Bader charges (10 atoms, 576 k-points): 59 s on 4 vCPUs (AMD EPYC)."]}}